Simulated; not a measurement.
{"formula": "Y2VRu5Si2", "space_group": "P4/mbm", "property": "Bader charges", "method": {"name": "r²SCAN, with Bader's analysis of the density", "program": "our DFT code", "known_error": "In our tests on over 100 crystals, our DFT code's and VASP's mean charges of an element differed by 0.01 e in the median, and by about 0.3 e at most, in perchlorates, where our DFT code's match a calculation with all the electrons."}, "notes": ["A Bader charge is not an oxidation state: in a salt it's usually smaller, and in an alloy it also counts how the atoms share the space.", "Our own script averages the atoms' charges, and gives any maximum of the density on a bond between two like atoms of a non-metal or metalloid to those atoms.", "Electrons between the atoms, as in an electride, count as an atom's unless the density has a maximum there."], "structure": {"cell": {"a": 9.929, "c": 3.17}, "sites": [["Y", "4g", 0.173, 0.673, 0], ["V", "2a", 0, 0, 0], ["Ru", "2c", 0, 0.5, 0.5], ["Ru", "8j", 0.0663, 0.2035, 0.5], ["Si", "4g", 0.3724, 0.8724, 0]], "relaxed_in": "r²SCAN", "starting_structure": "a guess, made by putting other elements into a known structure and scaling its cell"}, "values": {"mean_charges_e": {"Y": 1.65, "V": 1.09, "Ru": -1.05, "Si": 0.43}, "mean_basin_volumes_Å3": {"Y": 13.4, "V": 10.7, "Ru": 19.4, "Si": 10.8}}, "ground_state": {"method": "r²SCAN", "program": "our DFT code", "energy_above_hull_meV_per_atom": 8, "magnetic_order": "none"}, "run_times": {"this_property": ["Our DFT code, r²SCAN single point with Bader charges (20 atoms, 288 k-points): 36 s on 16 vCPUs (Intel Xeon)."]}}